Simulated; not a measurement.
{"formula": "Cm4O3Br4", "space_group": "Pmm2", "property": "orbital make-up of the electronic states", "method": {"name": "r²SCAN+rVV10, with Löwdin's projections of the states", "program": "our DFT code", "known_error": "In our tests on 61 crystals, our DFT code and VASP agreed within 0.05 eV on a centre and 1 point on a share nine times in ten, but another choice of orbitals often changes a share by 10 to 60% of itself, and typically moves a centre by 0.1 eV, or by 0.3 for an early metal's d and 0.7 for a metal's p."}, "notes": ["Our DFT code projects the states on free atoms' orbitals, made orthogonal by Löwdin's method, and our own script averages over energy, so counts and shares are approximate.", "A shell's centre is the mean energy of the middle 80% of its filled states, over all its element's atoms, and its marks are the means around their 10% and 90% points. Its count includes its share of the bonds, so a formally empty shell has one too.", "What a shell has below the lowest energy that is counted, as in the 2s bands of N, O and F, is left out, so its count can be short.", "Energies are from the valence-band top, and states are counted down to −12 eV. A shell may have gaps between its marks, so its centre is a mean and needn't be a level. Weight in a distant band can pull a mark far out, and the centre too.", "In reality the 5f states of Cm are much changed by spin–orbit coupling and by correlation, which are left out, so their figures are only a rough guide.", "The shares of the highest filled and the lowest empty state are means over any states that are degenerate with them. Those within 0.3 eV can differ, since a flatter band nearby can outweigh that state.", "The rest of the states lies in shells that aren't named, such as most elements' outer s, or in no orbital, as between the atoms. Most metals' empty p shells aren't projected on, so their neighbours' counts and shares take in part of that weight.", "The d shell of Cm is wide enough to take in part of the neighbours' states, so its weight in the filled states can be too high.", "These states are calculated without spin–orbit coupling, which would split Br 4p.", "The remaining notes are on the crystal's structure and ground state.", "Nearly all the compounds of Cm from which the hull is built are copies of like elements' compounds, so a missing competing phase is likelier than usual.", "r²SCAN+rVV10 can choose the wrong magnetic order, or give one to a crystal that really has none."], "caution": "The crystal's structure or ground state is in some doubt; see the notes after the results.", "values": {"filled_shells": {"Cm 6d": {"electrons_per_atom": 1.4, "centre_eV": -4.8, "lower_mark_eV": -6.9, "upper_mark_eV": -0.4}, "Cm 5f": {"electrons_per_atom": 7.1, "centre_eV": -3.91, "lower_mark_eV": -5.1, "upper_mark_eV": -3.4}, "O 2p": {"electrons_per_atom": 4.7, "centre_eV": -5.67, "lower_mark_eV": -6.9, "upper_mark_eV": -3.6}, "Br 4p": {"electrons_per_atom": 5.3, "centre_eV": -5.12, "lower_mark_eV": -6.5, "upper_mark_eV": -3.8}}, "shares_within_0.3_eV_of_the_valence_band_top_percent": {"Cm 6d": 65, "Cm 5f": 13, "Br 4p": 4, "O 2p": 3, "the rest": 15}, "shares_within_0.3_eV_of_the_conduction_band_bottom_percent": {"Cm 5f": 74, "Cm 6d": 20, "Br 4p": 1, "O 2p": 1, "the rest": 4}, "shares_of_the_highest_filled_state_percent": {"Cm 6d": 61, "Cm 5f": 17, "Br 4p": 6, "O 2p": 3, "the rest": 12}, "shares_of_the_lowest_empty_state_percent": {"Cm 5f": 56, "Cm 6d": 35, "Br 4p": 1, "the rest": 8}}, "structure": {"cell": {"a": 3.888, "b": 7.791, "c": 8.07}, "sites": [["Cm", "1a", 0, 0, 0], ["Cm", "1b", 0, 0.5, 0.0092], ["Cm", "2h", 0.5, 0.2523, 0.6988], ["O", "1c", 0.5, 0, 0.8502], ["O", "2g", 0, 0.2591, 0.8517], ["Br", "1a", 0, 0, 0.508], ["Br", "1b", 0, 0.5, 0.507], ["Br", "2h", 0.5, 0.2468, 0.1967]], "relaxed_in": "r²SCAN+rVV10", "starting_structure": "a guess, made by putting other elements into another crystal's structure, with its cell estimated from like compounds, by learned potentials and a fit to DFT's volumes"}, "ground_state": {"method": "r²SCAN+rVV10", "program": "our DFT code", "energy_above_hull_meV_per_atom": 13, "magnetic_order": "ferrimagnetic"}, "notes_on_the_results": {"notes": ["The remaining notes are on the crystal's structure and ground state.", "Its opposed Cm moments are equal, as in an antiferromagnet, and it counts as ferrimagnetic only because no symmetry relates their sites.", "At its size, the gap in r²SCAN+rVV10 is typically 20 to 40% too narrow, by our tests, and can be under half the real one."]}, "run_times": {"this_property": ["Our DFT code, r²SCAN+rVV10 single point with density of states (11 atoms, 128 k-points, 686-point k-mesh for the density of states, spin-polarised): 54 s on 16 vCPUs (AMD EPYC)."]}}